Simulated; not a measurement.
{"film": "amorphous In–Mg oxide (In:Mg = 5:1)", "defect": "one H in an oxygen vacancy", "series": "Single H atoms in oxygen vacancies in amorphous In–Mg oxide (In:Mg = 5:1), from site to site", "method": "Plane-wave PAW DFT in our DFT code, at the one k-point (¼, ¼, ¼) and at the film's own fixed lattice. r²SCAN found the structures, with the middle of a smooth cutoff at 330 eV in the searches and then at 540 eV. HSE06, DD-PBE0 and HISS are single points at those structures, at 510 eV. DD-PBE0 has 1/ε∞ = 0.254 of exact exchange, by the film's calculated ε∞, and HISS is a double range-separated hybrid. An even number of electrons was relaxed without spin, and then tested for a lower magnetic state in r²SCAN, but in the hybrids only at saddles with a narrow gap. \"HSE06, relaxed\" is no single point, but has each structure converged again in HSE06. At each charge DFT relaxed starting structures about the site, and for a full shell that stayed there a learned potential proposed more. The lowest form at the site was taken, which needn't be the lowest in the cell. Where hops were searched, it then settled, step by step, into any lower minimum that it reaches with its electrons kept, either over less than 0.2 eV or, if that minimum is no hop away, by a way no higher than its lowest hop. Values are for the settled form unless they say otherwise. Only forms with the H on metal were searched, and a hydroxyl beside trapped electrons may lie lower, as one did by 1.1 eV in r²SCAN in a cell of amorphous SnO₂. Further electrons count as the defect's if a metal within 4.2 Å of the H has a good share of them, so their trap may be a new bond beside it. Some starts at −1 moved metals, an O or the H by 1 to 3 Å to make room for one, and how fast such a form arises is unknown. The learned potential followed up only the first round of those starts, and only where that gave a new or lower form. A hop moves an O or H by over 1.5 Å to another site, or changes what an H is bonded to. It keeps any trapped electrons at every minimum and saddle on its way, and in r²SCAN has a barrier back of at least 0.15 eV. Its barrier is r²SCAN's highest saddle over the start, with no zero-point energy or correction for images. Where it has several, those within 0.1 eV of that one were tested too, and some lower ones, as where its prefactor is large. Its rate adds the waiting time over any of them that lengthens the wait by a quarter or more in some method. An untested one may still be the slowest. A rate is along that one way, and counts no time in any minimum but the start. A hop's end may fall further. A single hop may be undone, so these aren't the activation energies of diffusion. Climbing-image nudged elastic bands (NEBs) ran towards the likeliest neighbouring minima. A saddle was sought at each hump, and any that converged was relaxed down both sides, until saddles, or NEBs with no hump, joined the two ends, or a few rounds had run. The lowest hops found are given, with each sort of end in turn. Rates are from harmonic transition-state theory with quantum modes and no thermal expansion, times Skodje and Truhlar's tunnelling factor for a parabolic barrier. A prefactor is one saddle's rate divided by exp(−barrier/kT), so it includes the zero-point energy, which the barrier leaves out. Every method's rate has r²SCAN's prefactor, in which any other mode within 15 cm⁻¹ of zero counts as 15. The modes are the whole cell's, at the lower cutoff. Structures and charges are r²SCAN's. A metal counts as bonded to O and to H within 2.65 and 2.45 Å for In and 2.65 and 2.45 Å for Mg. A bond to O is broken or made if it passes that by 0.15 Å on both sides. Coordinates are in Å from the O, the vacant site, the H or the middle of two H.", "film's_making": "The film is modelled by 6 cubic and periodic cells of 145 atoms, with no surface and no hydrogen of their own. They're fully oxidised (In at +3, Mg at +2), so no cation dopes them, and they have no carriers. A learned potential cooled each from a melt, at 30 K/ps from 1,900 to 700 K, at no pressure. Its cations began mixed at random, and cells so small can't show whether they would separate. 2 more of this film's cells were dropped for beginning to crystallise. r²SCAN relaxed the cells to zero pressure, though a cube keeps a shear stress, mostly of 1 to 2 GPa, and aged them: it put a vacancy (neutral, and +2) or a proton at each O, or a hydride beside each metal atom, relaxed, undid that and relaxed again, and kept forms that were over 0.04 eV lower with no O–O or metal–metal bond. A wider search can still find lower ones. A sputtered or ALD film isn't made so, and its structure may differ.", "known_errors": "A random sample of defects was repeated, across some tens of amorphous oxides of In or Sn with various other cations. At the same structures, 55 r²SCAN barriers differed in VASP by 0.04 eV (root mean square; 5% of their mean). Against the RPA at the same structures, 227 barriers differed by 14% of their mean in r²SCAN, 8% in HSE06, 7% in DD-PBE0 and 18% in HISS (root mean squares). On average r²SCAN's were 7% lower, and HISS's 7% higher. The following tests are of the same methods in amorphous In–Ga–Zn oxides, and not in this film. At 34 sites r²SCAN's search was repeated with twice the effort and another seed. Of their 50 lowest barriers, 37 stayed within 0.05 eV. The rest moved by a median of 24%, and three several-fold, mostly as the defect began in another form. At the full cutoff and with opposite finite differences, 12 hops' r²SCAN prefactors moved by 0.08 of a decade (root mean square; 20%), but the harmonic approximation itself wasn't tested. Converged again in cells eight times as large, in r²SCAN at the lower cutoff, 61 barriers moved by 0.10 eV (root mean square; 12% of their mean), and most where the defect rearranges the film widely. Nine more had saddles whose filled level lay over r²SCAN's conduction edge or within 0.3 eV of it, and at least four of those ionised. Even with their electrons kept at the defect, the nine fell by 25% on average (17% in HSE06 at those structures), and two by over 75%.", "lab_check": "Nothing that this method gives for defects in this film has been checked against measurements. Against six measured amorphous oxides with Sn or Mg, HSE06's gaps were on average 31% too narrow, and HISS's and DD-PBE0's 12 and 15% off (root mean squares). What follows is of the same method in oxides of In, Ga and Zn alone. We found no measured barrier or rate that is known to be this defect's, so these values are unchecked. Models of films' anneals and transistors' drift that were built on like calculations have missed their tests against measurements.", "cell": {"atoms": "In50 Mg10 O85", "side_Å": 12.37, "film's_density_g/cm³": 6.47}, "site": "cell 2, site 135 (In2Mg), an O that was chosen at random, apart from its cell's others", "charges": [{"charge": "+1", "start": {"vacant_O_site_in_the_perfect_film": {"its_metals_(and_how_many_O_each_has)": "Mg at 2.02 Å (5 O), In at 2.10 Å (5 O), In at 2.18 Å (6 O)", "Bader_charge_e": -1.4, "electron's_potential_energy_over_the_mean_at_O_eV": 0.6}, "hydrogen_is": "H on metal", "hydrogen": [{"nearest_O_Å": 2.719, "its_metals": "In at 1.84 Å (4 O), In at 2.08 Å (5 O)", "Bader_charge_e": -0.47}]}, "search": "49 relaxations at neighbouring places, 17 NEBs and 16 saddles", "ionising": "It can give electrons to the conduction band, as it becomes a hydroxyl. In r²SCAN the lowest such way found has its top 1.47 eV over the start. That is only an upper bound, and has no rate, since the band lies well over its true edge at this k-point.", "hops": [{"hop": "H moves among the metals", "saddles_on_the_way": 3, "at_the_highest": "a rearrangement on the way", "H_moves_Å": [1.79], "film's_change": {"furthest_move": "O by 1.28 Å", "move_over_0.5_Å": "6 O, 1 Mg and 2 In", "bonds_broken": "4 In–O and 1 Mg–O", "bonds_made": "6 In–O and 2 Mg–O"}, "saddle": {"its_unstable_mode_moves_most": "In", "hydrogen": [{"nearest_O_Å": 2.4, "its_metals": "In at 1.94 Å (4 O), In at 1.99 Å (6 O)", "Bader_charge_e": -0.48}], "moving_O's_metals": "In at 2.17 Å (6 O), In at 2.23 Å (6 O), In at 2.31 Å (6 O)", "atoms_within_3.5_Å_of_the_moving_O_xyz": "O 0.00 0.00 0.00; In 1.48 1.59 -0.15; In -0.70 -1.86 1.00; In 1.11 -1.23 -1.61; In -2.37 0.58 1.19; O 2.64 -0.21 -0.59; O -2.55 -1.28 0.02; O -1.05 1.98 2.01; Mg 2.54 -1.07 1.30; O 0.28 -2.99 -0.49; O -0.71 -1.53 -2.60; O 2.30 0.89 1.91; O 0.95 -1.86 2.41; O 0.71 2.50 -2.01; O -1.84 -0.64 2.85", "imaginary_wavenumber_cm⁻¹": 55}, "end": {"hydrogen_is": "H on metal", "hydrogen": [{"nearest_O_Å": 2.582, "its_metals": "In at 1.86 Å (5 O), In at 1.97 Å (4 O)", "Bader_charge_e": -0.46}]}, "end_over_the_start_eV": {"r²SCAN": 0.22, "HSE06": 0.24, "DD-PBE0": 0.24, "HISS": 0.25, "HSE06, relaxed": 0.24}, "barrier_eV": {"r²SCAN": 0.4, "HSE06": 0.41, "DD-PBE0": 0.41, "HISS": 0.42, "HSE06, relaxed": 0.41}, "barrier's_range_across_methods": {"eV": 0.02, "percent_of_their_mean": 4}, "zero-point_change_eV": -0.02, "rates": {"100 °C": {"prefactor_THz": 0.58, "log10_of_the_rate_per_second": {"r²SCAN": 6.3, "HSE06": 6.2, "DD-PBE0": 6.2, "HISS": 6.1, "HSE06, relaxed": 6.2}, "range_in_decades": 0.2, "H's_rate_over_D's": 1.0}, "250 °C": {"prefactor_THz": 0.54, "log10_of_the_rate_per_second": {"r²SCAN": 7.8, "HSE06": 7.8, "DD-PBE0": 7.8, "HISS": 7.7, "HSE06, relaxed": 7.8}, "range_in_decades": 0.2, "H's_rate_over_D's": 1.0}, "400 °C": {"prefactor_THz": 0.52, "log10_of_the_rate_per_second": {"r²SCAN": 8.7, "HSE06": 8.7, "DD-PBE0": 8.6, "HISS": 8.6, "HSE06, relaxed": 8.6}, "range_in_decades": 0.1, "H's_rate_over_D's": 1.0}}}, {"hop": "H moves among the metals", "saddles_on_the_way": 2, "H_moves_Å": [3.19], "film's_change": {"furthest_move": "O by 1.97 Å", "move_over_0.5_Å": "7 O, 2 Mg and 3 In", "bonds_broken": "8 In–O and 1 Mg–O", "bonds_made": "9 In–O and 2 Mg–O"}, "saddle": {"its_unstable_mode_moves_most": "H", "hydrogen": [{"nearest_O_Å": 2.306, "its_metals": "In at 1.87 Å (5 O), In at 1.96 Å (5 O)", "Bader_charge_e": -0.45}], "atoms_within_3.5_Å_of_the_moving_H_xyz": "H 0.00 0.00 0.00; In 1.16 1.34 0.62; In -0.21 -1.05 -1.63; O -0.95 1.13 -1.77; O -0.02 -2.40 0.35; O 0.69 0.23 2.47; Mg -2.54 0.50 -0.69; O 2.63 -0.35 0.39; In 1.44 -1.61 1.72; O -2.24 -1.54 -1.20; O 2.14 2.08 -1.15; O 0.00 3.20 0.30; In -2.08 -2.29 0.96; O -3.09 -0.42 1.07; Mg 0.73 1.70 -2.77; O 1.63 -2.05 -2.12", "imaginary_wavenumber_cm⁻¹": 72}, "end": {"hydrogen_is": "H on metal", "hydrogen": [{"nearest_O_Å": 2.326, "its_metals": "In at 1.78 Å (5 O), In at 2.14 Å (5 O), Mg at 2.26 Å (5 O)", "Bader_charge_e": -0.44}]}, "end_over_the_start_eV": {"r²SCAN": 1.14, "HSE06": 1.22, "DD-PBE0": 1.23, "HISS": 1.36, "HSE06, relaxed": 1.21}, "barrier_eV": {"r²SCAN": 1.29, "HSE06": 1.35, "DD-PBE0": 1.36, "HISS": 1.45, "HSE06, relaxed": 1.35}, "barrier's_range_across_methods": {"eV": 0.16, "percent_of_their_mean": 12}, "zero-point_change_eV": -0.05, "rates": {"100 °C": {"prefactor_THz": 1.0, "log10_of_the_rate_per_second": {"r²SCAN": -5.4, "HSE06": -6.2, "DD-PBE0": -6.3, "HISS": -7.6, "HSE06, relaxed": -6.2}, "range_in_decades": 2.1, "H's_rate_over_D's": 1.0}, "250 °C": {"prefactor_THz": 0.82, "log10_of_the_rate_per_second": {"r²SCAN": -0.5, "HSE06": -1.1, "DD-PBE0": -1.2, "HISS": -2.0, "HSE06, relaxed": -1.1}, "range_in_decades": 1.5, "H's_rate_over_D's": 1.0}, "400 °C": {"prefactor_THz": 0.75, "log10_of_the_rate_per_second": {"r²SCAN": 2.2, "HSE06": 1.8, "DD-PBE0": 1.7, "HISS": 1.0, "HSE06, relaxed": 1.8}, "range_in_decades": 1.2, "H's_rate_over_D's": 1.0}}}]}], "note_on_the_runs": "A run of rough relaxations has up to four, with the time of all and the steps of the longest.", "run_times": ["rough r²SCAN relaxations of a search, in our DFT code, 14 runs (145 atoms): 389 to 1,388 s each on 4 vCPUs (AMD EPYC, Intel Xeon).", "rough r²SCAN bands, with their saddles and descents, in our DFT code, 17 runs (145 atoms): 209 to 2,815 s each on 4 vCPUs (AMD EPYC, Intel Xeon).", "r²SCAN saddle search and single point, in our DFT code, 4 runs (145 atoms): 131 to 536 s each on 8 vCPUs (AMD EPYC, Intel Xeon).", "single points in HSE06, DD-PBE0, HISS, with the search for lower states, in our DFT code, 2 runs (145 atoms): 44 to 72 s each on one H100.", "HSE06 saddle search and single point, in our DFT code (145 atoms): 25 s on one H100.", "r²SCAN relaxation and single point, in our DFT code, 2 runs (145 atoms): 123 to 180 s each on 8 vCPUs (AMD EPYC).", "single points in HSE06, DD-PBE0, HISS, with the search for lower states, in our DFT code, 2 runs (145 atoms): 572 to 653 s each on 16 vCPUs (AMD EPYC).", "HSE06 relaxation and single point, in our DFT code, 2 runs (145 atoms): 359 to 415 s each on 16 vCPUs (AMD EPYC, Intel Xeon).", "the whole cell's rough r²SCAN force constants, by finite differences, in our DFT code, 5 runs (145 atoms): 145 to 231 s each on one H100.", "HSE06 saddle search and single point, in our DFT code (145 atoms): 684 s on 16 vCPUs (AMD EPYC).", "single points in r²SCAN, HSE06, DD-PBE0, HISS, with the search for lower states, in our DFT code, 3 runs (145 atoms): 39 to 40 s each on one H100."]}